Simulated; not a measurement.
{"material": "Pnma GdAlO₃(100) on Pm-3m BaSnO₃(110)", "family": "junctions of semiconductors and insulators", "design": {"substrate": "BaSnO3", "film": "GdAlO3", "fit": 1}, "method": "One abrupt interface between two stoichiometric slabs in vacuum, at 0 K, with the film strained to the substrate. Indices are on the axes of each space group's standard setting. Each crystal was relaxed beforehand in r²SCAN+rVV10 in VASP. The learned potential PET-MAD ranked its faces and endings, and with D3 chose the arrangement, and but for magnetic metals and some other magnets set the film's thinning and inner displacements and each slab's far face, which DFT holds as they are. r²SCAN+rVV10 in our DFT code (PAW, 480 eV, dipole correction) relaxed up to 6 Å on each side of the interface, and the same atoms of each slab alone, for up to three pairs of endings. The values are those of the pair with the highest work of separation less the cost of its two cuts, which is the potential's less what the bare slabs gain in DFT. Band edges are those of the unstrained bulk crystals in HSE06, plus any spin–orbit shift from r²SCAN in VASP, lined up by the atoms' potentials in each slab's middle, and followed to the interface along any field there.", "check_against_measurements": {"summary": "The valence offsets were compared with published measurements on 103 pairs, whatever face was measured, and the conduction offsets on 40, many of them derived from measured gaps. They were 0.91 and 0.93 eV off (root mean square). Half of the valence offsets were within 0.38 eV, but 19 missed by over 1 eV, and the worst by 3.9 eV. Sorted afterwards, those with a face that is said to be made neutral by a partly filled plane, or with a warning of a field, did no better than predicting no change, and those with a gap of over 6 eV were about 1.2 eV off. The work and the dipole are unchecked. About a fifth of the library was added after this comparison: most of its magnets, ordered alloys and semimetals, every crystal of over 24 atoms, and those with Pr, Nd or a noble gas.", "properties": {"valence offset": {"bar": "missed, with a mean error in a change of 0.92 eV, against a bar of 0.35 and 1.76 for predicting no change", "least_change_taken_as_resolved": "0.95 eV"}, "conduction offset": {"bar": "missed, with a mean error in a change of 0.70 eV, against a bar of 0.35 and 1.42 for predicting no change", "least_change_taken_as_resolved": "0.95 eV"}}}, "warnings": ["The 4f electrons of Gd are held in the core, as for a trivalent atom, by pslibrary's PAW files with an added f projector that was set by agreement with VASP.", "Nothing tests whether the two crystals would react, or whether this interface could be grown. Other faces, endings or oxygen contents can give very different values."], "caution": "Some of these results are doubtful; see the notes after them.", "substrate": {"formula": "BaSnO3", "space_group": "Pm-3m", "lattice_lengths_A": [4.123, 4.123, 4.123], "face": "(110)", "cells_in_the_ending": 1, "outer_planes_before_relaxing": "O, BaSnO at 1.5 Å, O₂ at 2.9 Å", "hse06_gap_eV": 2.58, "r2scan_rvv10_gap_without_spin_orbit_coupling_eV": 1.63, "spin_orbit_coupling_included": true, "bare_ionisation_energy_eV": 7.59, "bare_electron_affinity_eV": 5.0}, "film": {"formula": "GdAlO3", "space_group": "Pnma", "lattice_lengths_A": [5.278, 7.403, 5.214], "face": "(100)", "cells_in_the_ending": 1, "outer_planes_before_relaxing": "O₂, GdAl₂O₂ at 1.1 Å, Gd at 1.3 Å, O₂ at 2.3 Å", "note": "The lattice lengths are the unstrained crystal's, and the bare levels the strained film's.", "hse06_gap_eV": 6.84, "r2scan_rvv10_gap_without_spin_orbit_coupling_eV": 5.81, "spin_orbit_coupling_included": true, "bare_ionisation_energy_eV": 7.6, "bare_electron_affinity_eV": 0.77}, "fit": "2 cells of GdAlO₃(100) on 3 of BaSnO₃(110), with [010] along [1-11], in 72.1 Å² and 245 atoms; the film is strained by −3.1% and −3.5% in the plane and +3.3% along its normal", "values": {"valence_offset_eV": 0.56, "conduction_offset_eV": 4.81, "work_of_separation_J_per_m2": 2.02, "shortest_distance_across_A": 1.84, "interface_dipole_eV": 0.58, "alignment": "staggered (type II), with the lower conduction edge in BaSnO₃ and the higher valence edge in GdAlO₃"}, "standard_errors": {}, "definitions": {"valence_offset_eV": "The film's valence edge less the substrate's.", "conduction_offset_eV": "The film's conduction edge less the substrate's.", "work_of_separation_J_per_m2": "The energy to part the interface into two relaxed slabs, with the film still strained.", "shortest_distance_across_A": "The shortest distance between an atom of the substrate and one of the film.", "interface_dipole_eV": "How far joining raises the film's levels against the substrate's, from where a common vacuum level puts them."}, "search": ["the learned potential PET-MAD, with D3's dispersion, relaxed 32 placings, and has a work of separation of 2.24 J/m² for this one", "BaSnO₃ ends, before relaxing and in one cell of its face, in O, BaSnO at 1.5 Å, O₂ at 2.9 Å", "GdAlO₃ ends, before relaxing and in one cell of its face, in O₂, GdAl₂O₂ at 1.1 Å, Gd at 1.3 Å, O₂ at 2.3 Å", "the potential has no spin, and was given Y in place of Gd"], "other_endings": [], "bonding": "shortest distance across 1.84 Å (Al–O, the film's atom first); contacts within 1.17 times their covalent radii and 0.7 Å of both atoms' shortest: Al–O 4.2 per nm² at 1.84–2.04 Å, O–Sn 4.2 per nm² at 1.98–2.10 Å, Gd–O 6.9 per nm² at 2.22–2.71 Å, O–Ba 4.2 per nm² at 2.48–2.87 Å", "structure": {"cell_A": [[4.123, 5.831, 0.0], [-8.247, 5.831, 0.0], [0.0, 0.0, 53.76]], "symbols": "O Ba Sn O O O Ba Sn O O O Ba Sn O O O Ba Sn O O O Ba Sn O O O Ba Sn O O O Ba Sn O O O Ba Sn O O O Ba Sn O O O Ba Sn O O O Ba Sn O O O Ba Sn O O O Ba Sn O O O Ba Sn O O O Ba Sn O O O Ba Sn O O O Ba Sn O O O Ba Sn O O O Ba Sn O O O Ba Sn O O O Ba Sn O O O O Gd O Al Al O Gd O O O O Gd O Al Al O Gd O O O O Gd O Al Al O Gd O O O O Gd O Al Al O Gd O O O O Gd O Al Al O Gd O O O O Gd O Al Al O Gd O O O O Gd O Al Al O Gd O O O O Gd O Al Al O Gd O O O O Gd O Al Al O Gd O O O O Gd O Al Al O Gd O O O O Gd O Al Al O Gd O O O O Gd O Al Al O Gd O O O O Gd O Al Al O Gd O O O O Gd O Al Al O Gd O O", "substrate_atoms": 105, "positions_from_the_learned_potential_A": [[-6.18, 4.47, 7.35], [-4.12, 5.68, 8.36], [-2.06, 8.81, 8.6], [-4.12, 8.45, 8.5], [-2.06, 7.14, 9.8], [-2.07, 10.06, 10.17], [-4.13, 8.72, 11.48], [-2.06, 5.83, 11.43], [-4.12, 5.85, 11.43], [-2.06, 10.2, 12.9], [-2.06, 7.29, 12.9], [-4.12, 5.83, 14.36], [-2.06, 8.75, 14.36], [-4.12, 8.75, 14.36], [-2.06, 7.29, 15.82], [-2.06, 10.2, 15.82], [-4.12, 8.75, 17.28], [-2.06, 5.83, 17.28], [-4.12, 5.83, 17.28], [-2.06, 10.2, 18.73], [-2.06, 7.29, 18.73], [-4.12, 5.83, 20.19], [-2.06, 8.75, 20.19], [-4.12, 8.75, 20.19], [-2.06, 7.29, 21.65], [-2.06, 10.2, 21.65], [-4.15, 8.75, 23.03], [-2.05, 5.82, 23.07], [-4.15, 5.82, 23.09], [-6.23, 4.43, 24.66], [-2.02, 7.21, 24.56], [-4.2, 5.78, 25.78], [-2.07, 8.67, 25.93], [-4.1, 8.55, 25.72], [-5.22, 5.28, 28.16], [2.06, 4.47, 7.35], [-4.12, 11.52, 8.36], [2.06, 2.97, 8.6], [0.0, 2.62, 8.5], [-6.18, 7.14, 9.8], [2.06, 4.23, 10.17], [-0.0, 2.89, 11.48], [-6.19, 5.83, 11.43], [-0.0, 0.02, 11.43], [2.06, 4.37, 12.9], [-6.18, 7.29, 12.9], [0.0, 0.0, 14.36], [-6.18, 8.75, 14.36], [-0.0, 2.92, 14.36], [-6.18, 7.29, 15.82], [2.06, 4.37, 15.82], [-0.0, 2.92, 17.28], [-6.18, 5.83, 17.28], [0.0, 0.0, 17.28], [2.06, 4.37, 18.73], [-6.18, 7.29, 18.73], [0.0, 0.0, 20.19], [2.06, 2.92, 20.19], [-0.0, 2.92, 20.19], [-6.18, 7.29, 21.65], [2.06, 4.37, 21.65], [-0.0, 2.94, 23.12], [-6.22, 5.84, 23.07], [4.11, 5.82, 23.09], [2.1, 4.4, 24.59], [-6.33, 7.28, 24.55], [-4.17, 11.57, 26.05], [-6.14, 8.68, 26.01], [0.06, 3.4, 26.15], [2.67, 3.94, 27.62], [-2.06, 4.47, 7.35], [0.0, 5.68, 8.36], [-2.06, 2.97, 8.6], [0.0, 8.45, 8.5], [2.06, 7.14, 9.8], [-2.07, 4.23, 10.17], [-0.0, 8.72, 11.48], [2.06, 5.83, 11.43], [-0.0, 5.85, 11.43], [-2.06, 4.37, 12.9], [2.06, 7.29, 12.9], [-0.0, 5.83, 14.36], [-2.06, 2.92, 14.36], [0.0, 8.75, 14.36], [-2.06, 1.46, 15.82], [-2.06, 4.37, 15.82], [-0.0, 8.75, 17.28], [2.06, 5.83, 17.28], [-0.0, 5.83, 17.28], [-2.06, 4.37, 18.73], [-2.06, 1.46, 18.73], [-0.0, 5.83, 20.19], [-2.06, 2.92, 20.19], [-0.0, 8.75, 20.19], [-2.06, 1.46, 21.65], [-2.06, 4.37, 21.65], [-4.09, 2.91, 23.06], [2.08, 5.83, 23.11], [0.03, 5.87, 23.11], [-2.08, 4.38, 24.55], [-1.91, 1.47, 24.81], [0.03, 5.97, 25.89], [-2.04, 3.09, 26.17], [-0.02, 8.71, 25.88], [-2.6, 4.56, 27.51], [2.4, 4.35, 46.41], [0.49, 1.65, 46.41], [2.83, 6.4, 45.84], [-0.99, 4.73, 45.72], [-2.42, 3.65, 45.4], [-0.45, 6.43, 45.4], [-3.52, 10.89, 45.58], [0.75, 3.5, 45.25], [1.08, 5.81, 44.39], [-1.33, 2.41, 44.39], [-5.41, 9.69, 43.81], [-7.14, 7.23, 43.81], [0.83, 7.81, 43.12], [0.39, 3.75, 42.9], [-0.3, 2.06, 42.78], [1.75, 4.96, 42.77], [3.13, 6.19, 42.66], [-5.51, 7.92, 42.4], [0.71, 6.09, 41.64], [-1.71, 2.66, 41.65], [2.41, 4.12, 41.14], [0.71, 1.72, 41.14], [2.73, 6.47, 40.37], [-0.99, 4.72, 40.16], [-2.36, 3.51, 40.05], [-0.3, 6.42, 40.05], [-3.73, 11.05, 39.94], [0.79, 3.47, 39.72], [1.1, 5.8, 38.92], [-1.3, 2.39, 38.92], [-5.43, 9.67, 38.45], [-7.15, 7.26, 38.45], [0.79, 7.84, 37.65], [0.39, 3.76, 37.43], [-0.3, 2.05, 37.32], [1.76, 4.97, 37.32], [3.13, 6.17, 37.21], [-5.52, 7.93, 37.0], [0.7, 6.09, 36.19], [-1.7, 2.68, 36.2], [2.43, 4.14, 35.72], [0.7, 1.72, 35.72], [2.73, 6.47, 34.92], [-0.99, 4.72, 34.7], [-2.36, 3.51, 34.6], [-0.3, 6.42, 34.59], [-3.73, 11.05, 34.48], [0.79, 3.47, 34.27], [1.12, 5.8, 33.53], [-1.32, 2.38, 33.49], [-5.42, 9.66, 32.99], [-7.13, 7.26, 32.98], [0.77, 7.9, 32.22], [0.41, 3.72, 32.04], [-0.28, 2.03, 31.83], [1.79, 4.96, 31.9], [3.18, 6.15, 31.73], [-5.55, 7.92, 31.46], [0.72, 6.11, 30.93], [-1.69, 2.64, 30.79], [2.34, 4.13, 30.26], [0.73, 1.73, 30.14], [2.72, 6.42, 29.46], [-1.02, 4.77, 29.42], [-2.39, 3.47, 29.18], [-0.19, 6.46, 29.43], [-3.68, 10.98, 28.88], [0.64, 3.5, 28.61], [0.95, 5.8, 28.25], [-1.41, 2.32, 28.05], [-1.72, 7.27, 46.41], [-3.63, 4.57, 46.41], [-1.29, 9.31, 45.84], [-5.12, 7.64, 45.72], [-6.54, 6.57, 45.4], [-4.58, 9.35, 45.4], [0.61, 7.97, 45.58], [-3.37, 6.41, 45.25], [-3.05, 8.73, 44.39], [-5.45, 5.33, 44.39], [-1.28, 6.77, 43.81], [-3.02, 4.32, 43.81], [-3.3, 10.73, 43.12], [-3.74, 6.67, 42.9], [-4.42, 4.98, 42.78], [-2.37, 7.88, 42.77], [-1.0, 9.1, 42.66], [-1.38, 5.0, 42.4], [-3.41, 9.0, 41.64], [-5.83, 5.58, 41.65], [-1.71, 7.04, 41.14], [-3.42, 4.64, 41.14], [-1.39, 9.38, 40.37], [-5.11, 7.63, 40.16], [-6.48, 6.42, 40.05], [-4.42, 9.34, 40.05], [0.39, 8.13, 39.94], [-3.33, 6.38, 39.72], [-3.03, 8.71, 38.92], [-5.43, 5.3, 38.92], [-1.3, 6.76, 38.45], [-3.03, 4.34, 38.45], [-3.33, 10.75, 37.65], [-3.73, 6.68, 37.43], [-4.42, 4.97, 37.32], [-2.36, 7.88, 37.32], [-0.99, 9.09, 37.21], [-1.39, 5.01, 37.0], [-3.42, 9.01, 36.19], [-5.82, 5.59, 36.2], [-1.7, 7.05, 35.72], [-3.42, 4.63, 35.72], [-1.39, 9.38, 34.92], [-5.11, 7.63, 34.7], [-6.48, 6.42, 34.6], [-4.42, 9.34, 34.59], [0.39, 8.13, 34.48], [-3.33, 6.38, 34.27], [-3.01, 8.73, 33.51], [-5.43, 5.3, 33.52], [-1.32, 6.77, 33.03], [-3.04, 4.36, 33.03], [-3.3, 10.75, 32.21], [-3.76, 6.7, 32.04], [-4.44, 4.99, 31.88], [-2.38, 7.89, 31.88], [-1.03, 9.13, 31.79], [-1.38, 4.97, 31.62], [-3.42, 9.04, 30.73], [-5.84, 5.63, 30.79], [-1.71, 7.01, 30.36], [-3.4, 4.61, 30.35], [-1.42, 9.41, 29.47], [-4.95, 7.66, 29.25], [-6.4, 6.42, 28.97], [-4.57, 9.43, 29.14], [0.32, 8.17, 29.19], [-3.29, 6.27, 28.89], [-2.26, 7.98, 27.79], [-6.84, 7.36, 27.45]], "relaxed_positions_A": [[-6.18, 4.47, 7.35], [-4.12, 5.68, 8.36], [-2.06, 8.81, 8.6], [-4.12, 8.45, 8.5], [-2.06, 7.14, 9.8], [-2.07, 10.06, 10.17], [-4.13, 8.72, 11.48], [-2.06, 5.83, 11.43], [-4.12, 5.85, 11.43], [-2.06, 10.2, 12.9], [-2.06, 7.29, 12.9], [-4.12, 5.83, 14.36], [-2.06, 8.75, 14.36], [-4.12, 8.75, 14.36], [-2.06, 7.29, 15.82], [-2.06, 10.2, 15.82], [-4.12, 8.75, 17.28], [-2.06, 5.83, 17.28], [-4.12, 5.83, 17.28], [-2.06, 10.2, 18.73], [-2.06, 7.29, 18.73], [-4.12, 5.83, 20.19], [-2.06, 8.75, 20.19], [-4.12, 8.75, 20.19], [-2.06, 7.29, 21.65], [-2.06, 10.2, 21.65], [-4.16, 8.75, 23.05], [-2.06, 5.82, 23.08], [-4.15, 5.82, 23.06], [-6.23, 4.43, 24.66], [-2.02, 7.23, 24.53], [-4.2, 5.78, 25.82], [-2.07, 8.67, 25.93], [-4.09, 8.56, 25.7], [-5.21, 5.27, 28.13], [2.06, 4.47, 7.35], [-4.12, 11.52, 8.36], [2.06, 2.97, 8.6], [0.0, 2.62, 8.5], [-6.18, 7.14, 9.8], [2.06, 4.23, 10.17], [-0.0, 2.89, 11.48], [-6.19, 5.83, 11.43], [-0.0, 0.02, 11.43], [2.06, 4.37, 12.9], [-6.18, 7.29, 12.9], [0.0, 0.0, 14.36], [-6.18, 8.75, 14.36], [0.0, 2.92, 14.36], [-6.18, 7.29, 15.82], [2.06, 4.37, 15.82], [0.0, 2.92, 17.28], [-6.18, 5.83, 17.28], [0.0, 0.0, 17.28], [2.06, 4.37, 18.73], [-6.18, 7.29, 18.73], [0.0, 0.0, 20.19], [2.06, 2.92, 20.19], [0.0, 2.92, 20.19], [-6.18, 7.29, 21.65], [2.06, 4.37, 21.65], [0.0, 2.94, 23.17], [-6.22, 5.84, 23.09], [4.12, 5.82, 23.05], [2.11, 4.39, 24.58], [-6.31, 7.28, 24.53], [-4.19, 11.58, 26.1], [-6.14, 8.67, 26.02], [0.06, 3.37, 26.04], [2.68, 3.95, 27.61], [-2.06, 4.47, 7.35], [0.0, 5.68, 8.36], [-2.06, 2.97, 8.6], [0.0, 8.45, 8.5], [2.06, 7.14, 9.8], [-2.07, 4.23, 10.17], [-0.0, 8.72, 11.48], [2.06, 5.83, 11.43], [-0.0, 5.85, 11.43], [-2.06, 4.37, 12.9], [2.06, 7.29, 12.9], [0.0, 5.83, 14.36], [-2.06, 2.92, 14.36], [0.0, 8.75, 14.36], [-2.06, 1.46, 15.82], [-2.06, 4.37, 15.82], [0.0, 8.75, 17.28], [2.06, 5.83, 17.28], [0.0, 5.83, 17.28], [-2.06, 4.37, 18.73], [-2.06, 1.46, 18.73], [0.0, 5.83, 20.19], [-2.06, 2.92, 20.19], [0.0, 8.75, 20.19], [-2.06, 1.46, 21.65], [-2.06, 4.37, 21.65], [-4.09, 2.91, 23.09], [2.08, 5.84, 23.14], [0.03, 5.86, 23.08], [-2.1, 4.38, 24.53], [-1.94, 1.46, 24.76], [0.01, 5.95, 25.93], [-2.04, 3.08, 26.16], [-0.02, 8.7, 25.83], [-2.6, 4.54, 27.48], [2.41, 4.34, 46.47], [0.5, 1.64, 46.47], [2.84, 6.38, 45.9], [-0.98, 4.71, 45.78], [-2.41, 3.63, 45.46], [-0.44, 6.42, 45.46], [-3.5, 10.87, 45.64], [0.76, 3.48, 45.31], [1.09, 5.8, 44.45], [-1.31, 2.4, 44.45], [-5.39, 9.67, 43.87], [-7.13, 7.22, 43.87], [0.84, 7.8, 43.18], [0.4, 3.74, 42.96], [-0.29, 2.05, 42.84], [1.76, 4.95, 42.84], [3.14, 6.17, 42.72], [-5.5, 7.9, 42.46], [0.73, 6.07, 41.71], [-1.69, 2.65, 41.71], [2.42, 4.11, 41.2], [0.72, 1.71, 41.21], [2.75, 6.45, 40.43], [-0.98, 4.7, 40.22], [-2.35, 3.49, 40.11], [-0.29, 6.41, 40.11], [-3.72, 11.03, 40.0], [0.81, 3.45, 39.78], [1.11, 5.78, 38.98], [-1.29, 2.37, 38.98], [-5.41, 9.66, 38.51], [-7.14, 7.24, 38.51], [0.8, 7.82, 37.71], [0.4, 3.74, 37.49], [-0.29, 2.04, 37.38], [1.77, 4.95, 37.38], [3.15, 6.16, 37.27], [-5.5, 7.91, 37.06], [0.72, 6.08, 36.25], [-1.68, 2.66, 36.26], [2.44, 4.12, 35.78], [0.71, 1.7, 35.78], [2.75, 6.45, 34.98], [-0.98, 4.7, 34.77], [-2.35, 3.49, 34.66], [-0.29, 6.41, 34.66], [-3.72, 11.03, 34.54], [0.81, 3.45, 34.33], [1.1, 5.79, 33.53], [-1.32, 2.41, 33.49], [-5.41, 9.68, 33.04], [-7.15, 7.24, 33.03], [0.77, 7.88, 32.24], [0.47, 3.68, 32.01], [-0.28, 2.01, 31.88], [1.8, 4.95, 31.95], [3.17, 6.16, 31.77], [-5.54, 7.91, 31.5], [0.75, 6.06, 30.92], [-1.64, 2.62, 30.76], [2.38, 4.13, 30.27], [0.75, 1.67, 30.15], [2.74, 6.4, 29.48], [-1.05, 4.79, 29.4], [-2.37, 3.45, 29.18], [-0.18, 6.44, 29.43], [-3.64, 10.94, 28.85], [0.67, 3.47, 28.68], [0.94, 5.77, 28.22], [-1.38, 2.32, 28.0], [-1.71, 7.26, 46.47], [-3.62, 4.55, 46.47], [-1.28, 9.3, 45.9], [-5.1, 7.63, 45.78], [-6.53, 6.55, 45.46], [-4.56, 9.33, 45.46], [0.62, 7.96, 45.64], [-3.36, 6.4, 45.31], [-3.03, 8.71, 44.45], [-5.44, 5.31, 44.45], [-1.27, 6.76, 43.87], [-3.0, 4.3, 43.87], [-3.28, 10.71, 43.18], [-3.72, 6.65, 42.96], [-4.41, 4.96, 42.84], [-2.36, 7.86, 42.84], [-0.98, 9.09, 42.72], [-1.37, 4.99, 42.46], [-3.4, 8.99, 41.71], [-5.82, 5.56, 41.71], [-1.7, 7.03, 41.2], [-3.4, 4.62, 41.21], [-1.38, 9.37, 40.43], [-5.1, 7.62, 40.22], [-6.47, 6.41, 40.11], [-4.41, 9.33, 40.11], [0.4, 8.12, 40.0], [-3.32, 6.37, 39.78], [-3.01, 8.7, 38.98], [-5.41, 5.29, 38.98], [-1.29, 6.74, 38.51], [-3.01, 4.33, 38.51], [-3.32, 10.74, 37.71], [-3.72, 6.66, 37.49], [-4.41, 4.95, 37.38], [-2.35, 7.87, 37.38], [-0.98, 9.08, 37.27], [-1.38, 5.0, 37.06], [-3.41, 8.99, 36.25], [-5.81, 5.58, 36.26], [-1.68, 7.04, 35.78], [-3.41, 4.62, 35.78], [-1.38, 9.37, 34.98], [-5.1, 7.62, 34.77], [-6.47, 6.41, 34.66], [-4.41, 9.33, 34.66], [0.4, 8.12, 34.54], [-3.32, 6.37, 34.33], [-3.04, 8.71, 33.52], [-5.43, 5.32, 33.53], [-1.31, 6.78, 33.07], [-3.05, 4.35, 33.07], [-3.29, 10.73, 32.25], [-3.71, 6.65, 32.01], [-4.43, 4.98, 31.92], [-2.37, 7.88, 31.93], [-1.06, 9.14, 31.84], [-1.36, 4.95, 31.67], [-3.41, 9.0, 30.71], [-5.79, 5.62, 30.77], [-1.65, 7.02, 30.4], [-3.4, 4.53, 30.38], [-1.41, 9.39, 29.49], [-4.97, 7.67, 29.23], [-6.38, 6.41, 28.98], [-4.55, 9.42, 29.16], [0.37, 8.13, 29.17], [-3.28, 6.26, 28.97], [-2.22, 7.92, 27.75], [-6.83, 7.34, 27.43]], "largest_force_eV_per_A": 0.022}, "notes_on_the_results": {"known_limit": "An outer plane is only partly filled on BaSnO₃(110) (which keeps O of a plane of O₂). Such a face's bare levels may be far from a real surface's, and so may the line-up where the crystals hardly bond. The comparison with measurements didn't count these among its partly filled polar planes. The crystals have begun to react or mix, which the values include, where atoms have lost at least half of their shortest bonds to their own crystal and are bonded to the other: 1 O of BaSnO₃ (from Sn to Al) and 1 O of GdAlO₃ (from Al to Sn). Where our DFT code holds a lanthanide's 4f shell in the core, it uses pslibrary's PAW files with an added f projector. That projector was set by agreement with VASP, so a repeat in VASP isn't wholly independent.", "warnings": ["In the slab of GdAlO₃, the elements' potentials have shifted from the bulk's by amounts that differ by 0.56 eV, and their mean places its edges.", "The joined cell has rearranged, moving an atom of O in BaSnO₃ by 1.5 Å and an atom of O in GdAlO₃ by 2.6 Å, and another search could end elsewhere."]}, "run_times": ["structure search with the learned potential PET-MAD and D3 (245 atoms): 672 s on 16 vCPUs (AMD EPYC).", "r²SCAN+rVV10 potentials and edges of a bulk crystal in our DFT code (5 atoms): 8 s on 16 vCPUs (AMD EPYC).", "HSE06 band edges of a bulk crystal in our DFT code (5 atoms): 6 s on 16 vCPUs (AMD EPYC).", "r²SCAN+rVV10 potentials and edges of a bulk crystal in our DFT code (20 atoms): 5 s on 16 vCPUs (AMD EPYC).", "HSE06 band edges of a bulk crystal in our DFT code (20 atoms): 28 s on 16 vCPUs (AMD EPYC).", "r²SCAN+rVV10 relaxation of a slab in our DFT code, 2 runs (140 to 245 atoms): 325 to 2,668 s each on 16 vCPUs (AMD EPYC).", "r²SCAN+rVV10 single point of a slab in our DFT code, 2 runs (140 to 245 atoms): 241 to 2,887 s each on 16 vCPUs (AMD EPYC, Intel Xeon).", "r²SCAN+rVV10 relaxation of a slab in our DFT code (105 atoms): 55 s on 16 vCPUs (AMD EPYC).", "r²SCAN+rVV10 single point of a slab in our DFT code (105 atoms): 57 s on 16 vCPUs (AMD EPYC)."]}